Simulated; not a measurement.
{"formula": "Ba4HfN4", "space_group": "P-1", "property": "Bader charges", "method": {"name": "r²SCAN, with Bader's analysis of the density", "program": "our DFT code", "known_error": "In our tests on over 100 crystals, our DFT code's and VASP's mean charges of an element differed by 0.01 e in the median, and by about 0.3 e at most, in perchlorates, where our DFT code's match a calculation with all the electrons."}, "notes": ["A Bader charge is not an oxidation state: in a salt it's usually smaller, and in an alloy it also counts how the atoms share the space.", "Our own script averages the atoms' charges, and gives any maximum of the density on a bond between two like atoms of a non-metal or metalloid to those atoms.", "The values leave out spin–orbit coupling.", "The remaining notes are on the crystal's structure and ground state.", "The gap in r²SCAN is typically 20 to 30% too narrow, by our tests."], "values": {"mean_charges_e": {"Ba": 1.31, "Hf": 2.13, "N": -1.84}, "mean_basin_volumes_Å3": {"Ba": 26.8, "Hf": 13.9, "N": 20.0}}, "structure": {"cell": {"a": 6.832, "b": 6.849, "c": 9.959, "alpha": 71.66, "beta": 78.72, "gamma": 65.77}, "sites": [["Ba", "2i", 0.2135, 0.477, 0.1189], ["Ba", "2i", 0.2383, 0.9197, 0.3395], ["Ba", "2i", 0.2445, 0.2623, 0.5363], ["Ba", "2i", 0.2829, 0.0068, 0.9381], ["Hf", "2i", 0.279, 0.6589, 0.7424], ["N", "2i", 0.0369, 0.8267, 0.872], ["N", "2i", 0.1118, 0.6789, 0.5807], ["N", "2i", 0.4449, 0.3484, 0.8731], ["N", "2i", 0.4853, 0.8304, 0.6845]], "relaxed_in": "r²SCAN", "starting_structure": "a guess, made by putting other elements into a known structure and scaling its cell"}, "ground_state": {"method": "r²SCAN", "program": "our DFT code", "energy_above_hull_meV_per_atom": 17, "magnetic_order": "none"}, "run_times": {"this_property": ["Our DFT code, r²SCAN single point with Bader charges (18 atoms, 120 k-points): 21 s on 16 vCPUs (AMD EPYC)."]}}